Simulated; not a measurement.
{"formula": "Ag3PS3", "space_group": "R3c", "property": "elastic stiffness", "method": {"name": "r²SCAN, from the stresses under small strains with the atoms relaxed, at 0 K", "program": "dft", "known_error": "In our tests of r²SCAN on semiconductors and insulators without moments, the bulk modulus was typically 6% from the measured one (167 crystals), and the shear modulus 4%, mostly too high (57)."}, "notes": ["The remaining notes are on the crystal's structure and ground state.", "r²SCAN puts Cu's and Ag's filled d levels too high, so such a compound's gap is typically 0.6 to 1.1 eV too narrow, and can close."], "caution": "Some of these results are doubtful; see the notes after them.", "structure": {"cell": {"a": 10.458, "c": 9.39}, "sites": [["Ag", "18b", 0.0434, 0.4219, 0], ["P", "6a", 0, 0, 0.1068], ["S", "18b", 0.2106, 0.0967, 0.0019]], "relaxed_in": "r²SCAN", "starting_structure": "a guess, made by putting other elements into another crystal's structure, and relaxing or resizing it with learned potentials"}, "values": {"bulk_modulus_GPa": null, "shear_modulus_GPa": null, "young_modulus_GPa": null, "poisson_ratio": null, "elastically_stable": null, "elastic_constants_GPa": null, "density_g_per_cm3": 5.05}, "ground_state": {"method": "r²SCAN", "program": "dft", "energy_above_hull_meV_per_atom": 66, "magnetic_order": "none"}, "notes_on_the_results": {"notes": ["A strain of about 1% moves atoms by up to 0.33 Å, too far for the stresses to be taken as linear in it, so there are no reliable elastic constants. The crystal is very soft along that motion, or unstable. Atoms of the site Ag move furthest, one of them roughly along a, under the strain ε₃ = −1%, ε₄ = −0.7%, ε₅ = +1.3% (x along a and y in the plane of a and b).", "A linear fit to the stresses all the same gives, in GPa, C₁₁ = 33.7, C₁₂ = 46.7, C₁₃ = 29.9, C₃₃ = 23.9, C₄₄ = −16.4, C₁₄ = −19.9 (atoms relaxed under strains of about 1%, x along a and y in the plane of a and b). By those the crystal would be mechanically unstable, but such a fit can't show that it is. These numbers may be far off, and don't count as results.", "The remaining notes are on the crystal's structure and ground state.", "Another structure of this formula, one built by analogy with a form of Ag₃AsS₃, in space group C2/c, lies 35 meV per atom below the crystal."]}, "run_times": {"this_property": ["r²SCAN relaxation in a fixed cell for the elastic constants, 4 runs (14 atoms, 80 k-points): from 27 s (8 steps) to 33 s (9 steps) on 16 vCPUs (AMD EPYC), summing to 1.9 min."]}}